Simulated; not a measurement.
{"formula": "Rb2PbGe2S6", "space_group": "C2/c", "property": "Bader charges", "method": {"name": "r²SCAN+rVV10, with Bader's analysis of the density", "program": "our DFT code", "known_error": "In our tests on over 100 crystals, our DFT code's and VASP's mean charges of an element differed by 0.01 e in the median, and by about 0.3 e at most, in perchlorates, where our DFT code's match a calculation with all the electrons."}, "notes": ["Sites are numbered by element in the order of the structure's list, and are given only where an element's atoms differ by 0.05 e or more.", "A Bader charge is not an oxidation state: in a salt it's usually smaller, and in an alloy it also counts how the atoms share the space.", "Our own script averages the atoms' charges, and gives any maximum of the density on a bond between two like atoms of a non-metal or metalloid to those atoms.", "The values leave out spin–orbit coupling.", "The remaining notes are on the crystal's structure and ground state.", "The gap in r²SCAN+rVV10 is typically 20 to 30% too narrow, by our tests."], "values": {"mean_charges_e": {"Rb": 0.84, "Pb": 1.11, "Ge": 1.42, "S": -0.94}, "charges_of_unlike_sites_e": {"S1": -0.95, "S2": -0.98, "S3": -0.89}, "mean_basin_volumes_Å3": {"Rb": 28.4, "Pb": 25.5, "Ge": 12.6, "S": 33.0}}, "structure": {"cell": {"a": 9.426, "b": 14.603, "c": 8.953, "beta": 90.02}, "sites": [["Rb", "8f", 0.0981, 0.142, 0.4788], ["Pb", "4e", 0, 0.4878, 0.25], ["Ge", "8f", 0.1829, 0.3403, 0.9425], ["S", "8f", 0.0437, 0.3676, 0.5392], ["S", "8f", 0.2058, 0.0462, 0.1591], ["S", "8f", 0.2249, 0.2025, 0.8325]], "relaxed_in": "r²SCAN+rVV10", "starting_structure": "a guess, made by putting other elements into another crystal's structure, and relaxing or resizing it with learned potentials"}, "ground_state": {"method": "r²SCAN+rVV10", "program": "our DFT code", "energy_above_hull_meV_per_atom": 0, "magnetic_order": "none"}, "run_times": {"this_property": ["Our DFT code, r²SCAN+rVV10 single point with Bader charges (22 atoms, 72 k-points): 25 s on 16 vCPUs (Intel Xeon)."]}}